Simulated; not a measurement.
{"material": "I4₁/a CaWO₄(112) on Ibam Ba₂ZnAs₂(110)", "family": "junctions of semiconductors and insulators", "design": {"substrate": "Ba2ZnAs2", "film": "CaWO4", "fit": 1}, "method": "One abrupt interface between two stoichiometric slabs in vacuum, at 0 K, with the film strained to the substrate. Indices are on the axes of each space group's standard setting. Each crystal was relaxed beforehand in r²SCAN+rVV10 in VASP. The learned potential PET-MAD ranked its faces and endings, and with D3 chose the arrangement, and but for magnetic metals and some other magnets set the film's thinning and inner displacements and each slab's far face, which DFT holds as they are. r²SCAN+rVV10 in our DFT code (PAW, 480 eV, dipole correction) relaxed up to 6 Å on each side of the interface, and the same atoms of each slab alone, for up to three pairs of endings. The values are those of the pair with the highest work of separation less the cost of its two cuts, which is the potential's less what the bare slabs gain in DFT. Band edges are those of the unstrained bulk crystals in HSE06, plus any spin–orbit shift from r²SCAN in VASP, lined up by the atoms' potentials in each slab's middle, and followed to the interface along any field there.", "check_against_measurements": {"summary": "The valence offsets were compared with published measurements on 103 pairs, whatever face was measured, and the conduction offsets on 40, many of them derived from measured gaps. They were 0.91 and 0.93 eV off (root mean square). Half of the valence offsets were within 0.38 eV, but 19 missed by over 1 eV, and the worst by 3.9 eV. Sorted afterwards, those with a face that is said to be made neutral by a partly filled plane, or with a warning of a field, did no better than predicting no change, and those with a gap of over 6 eV were about 1.2 eV off. The work and the dipole are unchecked. About a fifth of the library was added after this comparison: most of its magnets, ordered alloys and semimetals, every crystal of over 24 atoms, and those with Pr, Nd or a noble gas.", "properties": {"valence offset": {"bar": "missed, with a mean error in a change of 0.92 eV, against a bar of 0.35 and 1.76 for predicting no change", "least_change_taken_as_resolved": "0.95 eV"}, "conduction offset": {"bar": "missed, with a mean error in a change of 0.70 eV, against a bar of 0.35 and 1.42 for predicting no change", "least_change_taken_as_resolved": "0.95 eV"}}}, "known_limit": "Our DFT code often warns that a k-mesh, which is shifted off Γ, lacks the crystal's symmetry. For 107 bulk crystals with that warning, the HSE06 gaps were within 0.1 eV of VASP's. Its effect on the slabs is untested.", "warnings": ["Nothing tests how far the two crystals would react in time, or whether this interface could be grown. Other faces, endings or oxygen contents can give very different values."], "caution": "Some of these results are doubtful; see the notes after them.", "substrate": {"formula": "Ba2ZnAs2", "space_group": "Ibam", "lattice_lengths_A": [6.881, 13.437, 6.543], "face": "(110)", "cells_in_the_ending": 1, "outer_planes_before_relaxing": "Ba, As at 0.8 Å, Ba at 1.7 Å, As at 2.1 Å", "on_the_relaxed_bare_face": "each element's outermost atom lies at a depth of 0.0 Å for Ba, 0.7 Å for As and 2.6 Å for Zn", "hse06_gap_eV": 1.12, "r2scan_rvv10_gap_without_spin_orbit_coupling_eV": 0.87, "spin_orbit_coupling_included": true, "bare_ionisation_energy_eV": 2.54, "bare_electron_affinity_eV": 1.43}, "film": {"formula": "CaWO4", "space_group": "I4_1/a", "lattice_lengths_A": [5.222, 5.222, 11.258], "face": "(112)", "cells_in_the_ending": 1, "outer_planes_before_relaxing": "O, O₂ at 1.0 Å, Ca₂W₂O at 1.7 Å, O at 2.0 Å", "on_the_relaxed_bare_face": "each element's outermost atom lies at a depth of 0.0 Å for O, 1.7 Å for W and 1.8 Å for Ca", "note": "The lattice lengths are the unstrained crystal's, and the bare levels the strained film's.", "hse06_gap_eV": 5.58, "r2scan_rvv10_gap_without_spin_orbit_coupling_eV": 4.54, "spin_orbit_coupling_included": true, "bare_ionisation_energy_eV": 8.6, "bare_electron_affinity_eV": 3.02}, "fit": "2 cells of CaWO₄(112) on 2 of Ba₂ZnAs₂(110), with [11-1] along [001], in 98.8 Å² and 224 atoms; the film is strained by +2.2% and −2.8% in the plane and +1.0% along its normal", "values": {"valence_offset_eV": -5.12, "conduction_offset_eV": -0.66, "work_of_separation_J_per_m2": 0.55, "shortest_distance_across_A": 2.72, "interface_dipole_eV": 0.93, "alignment": "staggered (type II), with the lower conduction edge in CaWO₄ and the higher valence edge in Ba₂ZnAs₂"}, "standard_errors": {"valence_offset_eV": 0.2, "conduction_offset_eV": 0.2, "interface_dipole_eV": 0.2}, "definitions": {"valence_offset_eV": "The film's valence edge less the substrate's.", "conduction_offset_eV": "The film's conduction edge less the substrate's.", "work_of_separation_J_per_m2": "The energy to part the interface into two relaxed slabs, with the film still strained.", "shortest_distance_across_A": "The shortest distance between an atom of the substrate and one of the film.", "interface_dipole_eV": "How far joining raises the film's levels against the substrate's, from where a common vacuum level puts them.", "standard_errors": "Rough allowances for tied endings, a field in a slab, charge in r²SCAN's bands or a semimetal's gap on the k-mesh. They aren't statistical, and leave out the method's own error."}, "search": ["the learned potential PET-MAD, with D3's dispersion, relaxed 32 placings, and has a work of separation of 0.67 J/m² for this one", "Ba₂ZnAs₂ ends, before relaxing and in one cell of its face, in Ba, As at 0.8 Å, Ba at 1.7 Å, As at 2.1 Å", "CaWO₄ ends, before relaxing and in one cell of its face, in O, O₂ at 1.0 Å, Ca₂W₂O at 1.7 Å, O at 2.0 Å"], "other_endings": [], "bonding": "shortest distance across 2.72 Å (O–Ba, the film's atom first); contacts within 1.17 times their covalent radii and 0.7 Å of both atoms' shortest: O–Ba 9.1 per nm² at 2.72–3.28 Å, Ca–As 2.0 per nm² at 3.22–3.25 Å, Ca–Ba 3.0 per nm² at 3.36–3.58 Å", "structure": {"cell_A": [[6.543, 0.0, 0.0], [0.0, 15.096, 0.0], [0.0, 0.0, 57.6]], "symbols": "Ba As Ba As Zn Zn As Ba As Ba Ba As Ba As Zn Zn As Ba As Ba Ba As Ba As Zn Zn As Ba As Ba Ba As Ba As Zn Zn As Ba As Ba Ba As Ba As Zn Zn As Ba As Ba Ba As Ba As Zn Zn As Ba As Ba Ba As Ba As Zn Zn As Ba As Ba Ba As Ba As Zn Zn As Ba As Ba O O O O Ca Ca W W O O O O O O O O Ca Ca W W O O O O O O O O Ca Ca W W O O O O O O O O Ca Ca W W O O O O O O O O Ca Ca W W O O O O O O O O Ca Ca W W O O O O O O O O Ca Ca W W O O O O O O O O Ca Ca W W O O O O O O O O Ca Ca W W O O O O O O O O Ca Ca W W O O O O O O O O Ca Ca W W O O O O O O O O Ca Ca W W O O O O", "substrate_atoms": 80, "positions_from_the_learned_potential_A": [[6.54, 1.23, 7.12], [3.27, 1.23, 7.79], [3.27, 4.4, 8.66], [6.54, 3.68, 9.09], [1.69, 1.82, 9.71], [4.85, 1.82, 9.71], [3.27, 7.46, 10.18], [6.54, 6.68, 10.55], [3.27, 2.52, 11.56], [6.54, 2.57, 12.36], [3.27, 5.56, 13.05], [6.54, 5.62, 13.87], [3.27, 1.34, 14.75], [0.0, 0.64, 15.19], [4.91, 6.27, 15.77], [1.64, 6.27, 15.77], [3.27, 4.35, 16.34], [0.0, 3.65, 16.78], [0.0, 6.93, 17.66], [3.27, 6.98, 18.49], [3.27, 2.43, 19.17], [6.54, 2.48, 20.0], [6.54, 5.76, 20.88], [3.27, 5.05, 21.32], [4.91, 3.14, 21.89], [1.64, 3.14, 21.89], [3.27, 1.22, 22.47], [0.0, 0.52, 22.91], [0.0, 3.79, 23.78], [3.27, 3.84, 24.61], [0.0, 6.84, 25.3], [3.32, 6.9, 26.03], [6.54, 2.68, 27.3], [3.22, 1.87, 27.51], [4.93, 15.02, 27.89], [1.48, 14.97, 27.89], [0.04, 5.7, 28.6], [3.55, 4.83, 29.7], [6.44, 0.43, 29.85], [3.18, 0.34, 30.43], [3.27, 8.77, 7.12], [6.54, 8.78, 7.79], [6.54, 11.95, 8.66], [3.27, 11.23, 9.09], [4.96, 9.37, 9.71], [1.58, 9.37, 9.71], [6.54, 15.0, 10.18], [3.27, 14.23, 10.55], [6.54, 10.07, 11.56], [3.27, 10.12, 12.36], [0.0, 13.11, 13.05], [3.27, 13.17, 13.87], [6.54, 8.89, 14.75], [3.27, 8.19, 15.19], [1.64, 13.82, 15.77], [4.91, 13.82, 15.77], [6.54, 11.9, 16.34], [3.27, 11.2, 16.78], [3.27, 14.48, 17.66], [6.54, 14.53, 18.49], [0.0, 9.98, 19.17], [3.27, 10.03, 20.0], [3.27, 13.3, 20.88], [0.0, 12.6, 21.32], [1.64, 10.68, 21.89], [4.91, 10.68, 21.89], [6.54, 8.77, 22.47], [3.27, 8.06, 22.91], [3.27, 11.34, 23.78], [6.54, 11.39, 24.61], [3.27, 14.39, 25.3], [6.49, 14.48, 25.99], [3.27, 10.13, 27.11], [0.03, 9.43, 27.34], [1.85, 7.28, 28.0], [4.87, 7.44, 27.97], [3.2, 13.15, 28.38], [6.45, 12.38, 29.09], [3.35, 8.16, 29.91], [0.11, 8.48, 30.36], [5.97, 1.49, 50.48], [3.11, 1.24, 49.52], [0.92, 6.92, 49.35], [3.45, 5.75, 49.17], [5.69, 5.56, 48.59], [2.6, 3.44, 48.63], [5.72, 1.68, 48.8], [2.55, 7.28, 48.76], [4.87, 3.27, 48.6], [0.79, 2.06, 48.08], [5.07, 0.16, 47.98], [1.17, 4.97, 47.41], [2.46, 15.09, 46.98], [5.04, 5.01, 46.41], [2.88, 3.15, 46.31], [5.41, 2.03, 45.9], [1.17, 1.57, 45.69], [4.41, 7.3, 45.64], [1.14, 5.36, 45.66], [4.47, 3.52, 45.59], [0.19, 6.86, 45.43], [2.74, 5.68, 44.94], [0.49, 3.92, 44.81], [3.14, 1.28, 44.32], [4.39, 3.8, 43.83], [0.48, 1.15, 43.36], [4.76, 6.95, 43.19], [0.82, 5.82, 42.78], [3.12, 5.36, 42.52], [6.38, 3.5, 42.51], [3.12, 1.59, 42.54], [6.38, 7.28, 42.48], [2.13, 3.04, 42.26], [4.74, 1.91, 41.83], [2.47, 0.17, 41.68], [5.11, 5.06, 41.2], [6.36, 0.03, 40.71], [2.45, 4.92, 40.24], [0.19, 3.18, 40.07], [2.79, 2.05, 39.66], [5.09, 1.59, 39.4], [1.8, 7.27, 39.39], [5.09, 5.36, 39.42], [1.8, 3.5, 39.37], [4.1, 6.81, 39.14], [0.16, 5.68, 38.71], [4.44, 3.94, 38.56], [0.53, 1.28, 38.08], [1.78, 3.8, 37.59], [4.53, 1.16, 37.03], [2.17, 6.94, 36.94], [4.71, 5.77, 36.4], [0.48, 5.3, 36.37], [3.72, 3.5, 36.33], [0.38, 1.57, 36.33], [3.77, 7.29, 36.26], [6.05, 3.09, 35.97], [2.0, 1.92, 35.67], [6.47, 0.08, 35.43], [2.32, 4.97, 34.9], [3.78, 0.08, 34.45], [6.37, 4.84, 33.75], [4.06, 2.98, 33.97], [6.53, 1.84, 33.28], [2.24, 1.65, 33.48], [5.66, 6.99, 33.44], [2.24, 5.3, 33.14], [5.56, 3.34, 33.1], [1.35, 6.83, 32.72], [3.89, 5.64, 32.6], [1.88, 3.81, 32.23], [5.1, 3.41, 31.42], [5.97, 9.03, 50.48], [3.11, 8.79, 49.52], [0.92, 14.47, 49.35], [3.45, 13.3, 49.17], [5.69, 13.11, 48.59], [2.6, 10.99, 48.63], [5.72, 9.23, 48.8], [2.55, 14.82, 48.76], [4.87, 10.82, 48.6], [0.79, 9.61, 48.08], [5.07, 7.71, 47.98], [1.17, 12.51, 47.41], [2.46, 7.54, 46.98], [5.04, 12.56, 46.41], [2.88, 10.7, 46.31], [5.41, 9.58, 45.9], [1.17, 9.12, 45.69], [4.41, 14.85, 45.64], [1.14, 12.91, 45.66], [4.47, 11.07, 45.59], [0.19, 14.41, 45.43], [2.74, 13.22, 44.94], [0.49, 11.47, 44.81], [3.14, 8.83, 44.32], [4.39, 11.35, 43.83], [0.48, 8.69, 43.36], [4.76, 14.5, 43.19], [0.82, 13.37, 42.78], [3.12, 12.91, 42.52], [6.38, 11.04, 42.51], [3.12, 9.13, 42.54], [6.38, 14.82, 42.48], [2.13, 10.58, 42.26], [4.74, 9.45, 41.83], [2.47, 7.71, 41.68], [5.11, 12.6, 41.2], [6.36, 7.58, 40.71], [2.45, 12.47, 40.24], [0.19, 10.73, 40.07], [2.79, 9.6, 39.66], [5.09, 9.14, 39.4], [1.8, 14.82, 39.39], [5.09, 12.91, 39.42], [1.8, 11.05, 39.37], [4.1, 14.36, 39.14], [0.16, 13.23, 38.71], [4.44, 11.49, 38.56], [0.53, 8.83, 38.08], [1.78, 11.35, 37.59], [4.41, 8.73, 37.09], [2.26, 14.47, 36.91], [4.78, 13.29, 36.41], [0.55, 12.88, 36.3], [3.78, 11.03, 36.31], [0.5, 9.12, 36.31], [3.85, 14.8, 36.21], [6.08, 10.57, 35.91], [2.08, 9.47, 35.55], [6.45, 7.64, 35.49], [2.52, 12.54, 34.88], [3.71, 7.65, 34.5], [6.43, 12.44, 33.87], [4.21, 10.56, 33.73], [0.12, 9.31, 33.18], [2.47, 9.1, 33.14], [5.85, 14.62, 33.18], [2.46, 12.86, 33.12], [5.83, 10.92, 33.07], [1.6, 14.42, 32.76], [4.06, 13.24, 32.45], [1.83, 11.39, 32.32], [5.67, 11.1, 31.34]], "relaxed_positions_A": [[6.54, 1.23, 7.12], [3.27, 1.23, 7.79], [3.27, 4.4, 8.66], [6.54, 3.68, 9.09], [1.69, 1.82, 9.71], [4.85, 1.82, 9.71], [3.27, 7.46, 10.18], [6.54, 6.68, 10.55], [3.27, 2.52, 11.56], [6.54, 2.57, 12.36], [3.27, 5.56, 13.05], [6.54, 5.62, 13.87], [3.27, 1.34, 14.75], [0.0, 0.64, 15.19], [4.91, 6.27, 15.77], [1.64, 6.27, 15.77], [3.27, 4.35, 16.34], [0.0, 3.65, 16.78], [0.0, 6.93, 17.66], [3.27, 6.98, 18.49], [3.27, 2.43, 19.17], [6.54, 2.48, 20.0], [6.54, 5.76, 20.88], [3.27, 5.05, 21.32], [4.91, 3.14, 21.89], [1.64, 3.14, 21.89], [3.27, 1.22, 22.47], [0.0, 0.52, 22.91], [0.0, 3.79, 23.78], [3.27, 3.84, 24.61], [0.0, 6.84, 25.3], [3.35, 6.84, 26.14], [6.55, 2.72, 27.27], [3.23, 1.93, 27.55], [4.94, 15.07, 27.92], [1.52, 15.02, 27.9], [0.08, 5.7, 28.77], [3.51, 4.82, 29.63], [6.46, 0.42, 29.94], [3.2, 0.32, 30.43], [3.27, 8.77, 7.12], [6.54, 8.78, 7.79], [6.54, 11.95, 8.66], [3.27, 11.23, 9.09], [4.96, 9.37, 9.71], [1.58, 9.37, 9.71], [6.54, 15.0, 10.18], [3.27, 14.23, 10.55], [6.54, 10.07, 11.56], [3.27, 10.12, 12.36], [0.0, 13.11, 13.05], [3.27, 13.17, 13.87], [6.54, 8.89, 14.75], [3.27, 8.19, 15.19], [1.64, 13.82, 15.77], [4.91, 13.82, 15.77], [6.54, 11.9, 16.34], [3.27, 11.2, 16.78], [3.27, 14.48, 17.66], [6.54, 14.53, 18.49], [0.0, 9.98, 19.17], [3.27, 10.03, 20.0], [3.27, 13.3, 20.88], [0.0, 12.6, 21.32], [1.64, 10.68, 21.89], [4.91, 10.68, 21.89], [6.54, 8.77, 22.47], [3.27, 8.06, 22.91], [3.27, 11.34, 23.78], [6.54, 11.39, 24.61], [3.27, 14.39, 25.3], [6.5, 14.48, 26.04], [3.3, 10.11, 27.09], [0.07, 9.43, 27.34], [1.83, 7.29, 28.03], [4.92, 7.42, 28.04], [3.21, 13.15, 28.4], [6.45, 12.4, 29.02], [3.42, 8.22, 30.03], [0.14, 8.59, 30.34], [5.92, 1.47, 50.39], [3.07, 1.22, 49.43], [0.88, 6.9, 49.26], [3.4, 5.74, 49.08], [5.65, 5.55, 48.5], [2.56, 3.43, 48.55], [5.68, 1.66, 48.71], [2.5, 7.26, 48.68], [4.82, 3.26, 48.51], [0.74, 2.05, 47.99], [5.03, 0.15, 47.89], [1.13, 4.95, 47.32], [2.42, 15.07, 46.89], [4.99, 4.99, 46.32], [2.84, 3.14, 46.22], [5.37, 2.02, 45.81], [1.13, 1.55, 45.6], [4.37, 7.29, 45.56], [1.09, 5.35, 45.57], [4.43, 3.5, 45.5], [0.14, 6.84, 45.35], [2.69, 5.66, 44.86], [0.45, 3.9, 44.72], [3.09, 1.27, 44.23], [4.34, 3.79, 43.74], [0.43, 1.13, 43.27], [4.72, 6.94, 43.11], [0.78, 5.81, 42.69], [3.07, 5.35, 42.43], [6.33, 3.48, 42.42], [3.08, 1.57, 42.46], [6.33, 7.26, 42.4], [2.08, 3.02, 42.17], [4.69, 1.89, 41.74], [2.43, 0.15, 41.59], [5.06, 5.04, 41.11], [6.31, 0.01, 40.62], [2.4, 4.9, 40.15], [0.14, 3.16, 39.99], [2.75, 2.03, 39.57], [5.04, 1.57, 39.31], [1.76, 7.26, 39.3], [5.04, 5.34, 39.34], [1.76, 3.49, 39.28], [4.05, 6.79, 39.05], [0.12, 5.66, 38.63], [4.39, 3.92, 38.47], [0.49, 1.27, 37.99], [1.74, 3.79, 37.5], [4.47, 1.15, 36.98], [2.11, 6.96, 36.88], [4.65, 5.77, 36.4], [0.42, 5.31, 36.21], [3.68, 3.5, 36.21], [0.34, 1.56, 36.24], [3.72, 7.28, 36.17], [5.99, 3.09, 35.93], [1.96, 1.9, 35.58], [6.39, 0.06, 35.38], [2.31, 5.01, 34.88], [3.74, 0.07, 34.39], [6.32, 4.88, 33.76], [4.0, 2.99, 33.91], [6.5, 1.86, 33.32], [2.21, 1.67, 33.35], [5.61, 7.0, 33.22], [2.2, 5.29, 33.1], [5.54, 3.36, 33.07], [1.34, 6.82, 32.66], [3.86, 5.58, 32.53], [1.77, 3.8, 32.21], [5.11, 3.38, 31.39], [5.92, 9.02, 50.39], [3.07, 8.77, 49.43], [0.88, 14.45, 49.26], [3.4, 13.28, 49.08], [5.65, 13.1, 48.5], [2.56, 10.97, 48.55], [5.68, 9.21, 48.71], [2.5, 14.81, 48.68], [4.82, 10.81, 48.51], [0.74, 9.59, 47.99], [5.03, 7.69, 47.89], [1.13, 12.5, 47.32], [2.42, 7.52, 46.89], [4.99, 12.54, 46.32], [2.84, 10.68, 46.22], [5.37, 9.57, 45.81], [1.13, 9.1, 45.6], [4.37, 14.84, 45.56], [1.09, 12.9, 45.57], [4.43, 11.05, 45.5], [0.14, 14.39, 45.35], [2.69, 13.21, 44.86], [0.45, 11.45, 44.72], [3.09, 8.81, 44.23], [4.34, 11.34, 43.74], [0.43, 8.68, 43.27], [4.72, 14.49, 43.11], [0.78, 13.36, 42.69], [3.07, 12.89, 42.43], [6.33, 11.03, 42.42], [3.08, 9.12, 42.46], [6.33, 14.81, 42.4], [2.08, 10.57, 42.17], [4.69, 9.44, 41.74], [2.43, 7.7, 41.59], [5.06, 12.59, 41.11], [6.31, 7.56, 40.62], [2.4, 12.45, 40.15], [0.14, 10.71, 39.99], [2.75, 9.58, 39.57], [5.04, 9.12, 39.31], [1.76, 14.8, 39.3], [5.04, 12.89, 39.34], [1.76, 11.03, 39.28], [4.05, 14.34, 39.05], [0.12, 13.21, 38.63], [4.39, 11.47, 38.47], [0.49, 8.81, 37.99], [1.74, 11.34, 37.5], [4.39, 8.72, 37.02], [2.21, 14.48, 36.86], [4.75, 13.28, 36.41], [0.52, 12.88, 36.17], [3.76, 11.01, 36.16], [0.47, 9.08, 36.21], [3.81, 14.78, 36.14], [6.07, 10.55, 35.84], [2.07, 9.41, 35.5], [6.37, 7.61, 35.39], [2.53, 12.57, 34.88], [3.69, 7.61, 34.41], [6.45, 12.48, 33.85], [4.2, 10.59, 33.68], [0.14, 9.37, 33.17], [2.5, 9.11, 32.98], [5.88, 14.64, 33.01], [2.48, 12.86, 33.1], [5.83, 10.97, 33.04], [1.62, 14.41, 32.73], [4.08, 13.21, 32.43], [1.82, 11.41, 32.29], [5.69, 11.14, 31.31]], "largest_force_eV_per_A": 0.051}, "notes_on_the_results": {"warnings": ["In r²SCAN's narrower gaps the two crystals' bands overlap, so charge that passes between them may make the offsets too small."]}, "run_times": ["structure search with the learned potential PET-MAD and D3 (224 atoms): 567 s on 16 vCPUs (AMD EPYC).", "r²SCAN+rVV10 potentials and edges of a bulk crystal in our DFT code, 2 runs (10 to 12 atoms): 8 to 11 s each on 16 vCPUs (AMD EPYC, Intel Xeon).", "HSE06 band edges of a bulk crystal in our DFT code, 2 runs (10 to 12 atoms): 13 to 14 s each on 16 vCPUs (AMD EPYC).", "r²SCAN+rVV10 relaxation of a slab in our DFT code, 3 runs (80 to 224 atoms): 174 to 4,145 s each on 16 vCPUs (AMD EPYC, Intel Xeon).", "r²SCAN+rVV10 single point of a slab in our DFT code, 3 runs (80 to 224 atoms): 72 to 800 s each on 16 vCPUs (AMD EPYC, Intel Xeon)."]}